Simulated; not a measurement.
{"formula": "Sr3Pd8Au", "space_group": "R-3m", "property": "orbital make-up of the electronic states", "method": {"name": "r²SCAN, with Löwdin's projections of the states", "program": "our DFT code", "known_error": "In our tests on 61 crystals, our DFT code and VASP agreed within 0.05 eV on a centre and 1 point on a share nine times in ten, but another choice of orbitals often changes a share by 10 to 60% of itself, and typically moves a centre by 0.1 eV, or by 0.3 for an early metal's d and 0.7 for a metal's p."}, "notes": ["Our DFT code projects the states on free atoms' orbitals, made orthogonal by Löwdin's method, and our own script averages over energy, so counts and shares are approximate.", "A shell's centre is the mean energy of the middle 80% of its filled states, over all its element's atoms, and its marks are the means around their 10% and 90% points. Its count includes its share of the bonds, so a formally empty shell has one too.", "Energies are from the Fermi level, and states are counted down to −12 eV. A shell may have gaps between its marks, so its centre is a mean and needn't be a level. Weight in a distant band can pull a mark far out, and the centre too.", "Densities of states are of both spins, and are converged to about 5%, except beside narrow peaks and in dips. Those at the Fermi level are averaged over about 0.1 eV, so beside a steep edge they take in its tail.", "The rest of the states lies in shells that aren't named, such as most elements' outer s, or in no orbital, as between the atoms. Most metals' empty p shells aren't projected on, so their neighbours' counts and shares take in part of that weight.", "The empty d shell of Sr is projected on for the shares, and not for the counts.", "The d shell of Sr is wide enough to take in part of the neighbours' states, so its weight at the Fermi level can be too high.", "These states are calculated without spin–orbit coupling, which would split Au 5d."], "structure": {"cell": {"a": 5.491, "c": 27.054}, "sites": [["Sr", "3a", 0, 0, 0], ["Sr", "6c", 0, 0, 0.1384], ["Pd", "6c", 0, 0, 0.3326], ["Pd", "18h", 0.1658, 0.8342, 0.2506], ["Au", "3b", 0, 0, 0.5]], "relaxed_in": "r²SCAN", "starting_structure": "a guess, made by putting other elements into another crystal's structure, and relaxing or resizing it with learned potentials"}, "values": {"filled_shells": {"Pd 4d": {"electrons_per_atom": 9.5, "centre_eV": -2.32, "lower_mark_eV": -4.0, "upper_mark_eV": -0.8}, "Au 5d": {"electrons_per_atom": 9.7, "centre_eV": -4.62, "lower_mark_eV": -5.2, "upper_mark_eV": -2.4}}, "states_at_the_fermi_level_per_eV_per_atom": 0.57, "mean_states_per_eV_per_atom_in_ranges_from_the_fermi_level": {"−1.5 to 0 eV": 1.33, "−0.3 to 0 eV": 0.9, "0 to 0.3 eV": 0.35, "0 to 1.5 eV": 0.31}, "shares_at_the_fermi_level_percent": {"Pd 4d": 82, "Sr 4d": 5, "Au 5d": 2, "the rest": 10}, "states_at_the_fermi_level_per_eV_per_atom_of_its_element": {"Sr 4d": 0.12, "Pd 4d": 0.71, "Au 5d": 0.17}}, "ground_state": {"method": "r²SCAN", "program": "our DFT code", "energy_above_hull_meV_per_atom": 0, "magnetic_order": "none"}, "notes_on_the_results": {"notes": ["Within 1.5 eV of the Fermi level the density of states, per eV and atom and averaged over about 0.1 eV, is highest (2.53) at the lower end of that range. Within 1.5 eV of the Fermi level it is lowest (0.23) at +0.95 eV."]}, "run_times": {"this_property": ["Our DFT code, r²SCAN single point with density of states, 2 runs (12 atoms, 8×8×8 k-mesh, 14×14×14 k-mesh for the density of states): 42 to 48 s each on 16 vCPUs (AMD EPYC).", "Of these, the runs added for the analysis of the shells (methods run: r²SCAN) used 11 vCPU-minutes.", "Of these, the runs added for the analysis of the Fermi level (methods run: r²SCAN) used 13 vCPU-minutes.", "A calculation may also rest on runs that weren't added for it."]}}